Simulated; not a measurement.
{"series": "The cleavage of hcp crystals on (0 0 0 1), with Li on their sites, 1 in 4 cells", "what_changes": "the crystal", "about": "These values are gathered from the members' own records, and the series may have further members that aren't given here. A pair of members is compared in the methods that have both. The methods disagree on it if two put it in opposite orders, each by more than any stated margin, and it's otherwise too close to tell if one is within that margin. Signs are counted likewise. A percentage is null where the mean size is within the margin. Agreement between methods doesn't show that they're right.", "quantities": [{"quantity": "the change in the relaxed work of separation, in eV for each guest", "methods_and_checks": [{"for": ["Co"], "about": "The work of separation is the energy to part the crystal at a cut, per unit area, and so is the sum of the two new faces' energies. The rigid one moves the two sides apart with no atom relaxed, and the traction is its slope with the opening. The relaxed work's change for each guest is the guest's energy on the new face less that in the crystal, which is the segregation energy in Rice and Wang's theory of embrittlement. A negative one weakens the crystal. The number of guests is fixed, as in a fast fracture, and every cell is neutral. PBEsol relaxed a member in VASP 6.6.1 (a patched build), and any other functional is a single point on its structures, strained to its own lattice but for HSE06 and r²SCAN+rVV10. On the cases calculated so far, the main method missed its check against published measurements, most of them taken from abstracts or at second hand: against solutes' measured enthalpies of segregation to elements' surfaces, the sign was right in 63 of 69. The size was off by 85% (0.33 eV) at the median of 30, and typically 1.7 times the measured one, and the order was right in 87% of the pairs whose measurements differ by over 30%."}, {"for": ["Ru"], "about": "The work of separation is the energy to part the crystal at a cut, per unit area, and so is the sum of the two new faces' energies. The rigid one moves the two sides apart with no atom relaxed, and the traction is its slope with the opening. The relaxed work's change for each guest is the guest's energy on the new face less that in the crystal, which is the segregation energy in Rice and Wang's theory of embrittlement. A negative one weakens the crystal. The number of guests is fixed, as in a fast fracture, and every cell is neutral. r²SCAN relaxed a member in VASP 6.6.1 (a patched build), and any other functional is a single point on its structures, strained to its own lattice but for HSE06 and r²SCAN+rVV10. On the cases calculated so far, the main method missed its check against published measurements, most of them taken from abstracts or at second hand: against solutes' measured enthalpies of segregation to elements' surfaces, the sign was right in 63 of 69. The size was off by 85% (0.33 eV) at the median of 30, and typically 1.7 times the measured one, and the order was right in 87% of the pairs whose measurements differ by over 30%."}], "members": [{"member": "Co", "PBEsol": -0.91, "r2SCAN": -0.9, "RPBE": -0.73, "r2SCAN+rVV10": -1.01}, {"member": "Ru", "r2SCAN": -1.3, "PBEsol": -1.37, "RPBE": -1.17, "r2SCAN+rVV10": -1.42}], "agreement": {"margin": 0.03, "all methods": {"on_each_member's_sign": {"agree": 2, "disagree": 0}, "on_each_pair's_order": {"agree": 1, "disagree": 0}}, "r2SCAN against PBEsol": {"on_each_member's_sign": {"agree": 2, "disagree": 0}, "on_each_pair's_order": {"agree": 1, "disagree": 0}, "mean_difference": 0.04, "mean_absolute_difference_as_percent_of_the_mean_size": 3.5, "mean_absolute_difference_in_changes_between_members_as_percent_of_their_mean_size": 13.0}, "RPBE against PBEsol": {"on_each_member's_sign": {"agree": 2, "disagree": 0}, "on_each_pair's_order": {"agree": 1, "disagree": 0}, "mean_difference": 0.19, "mean_absolute_difference_as_percent_of_the_mean_size": 16.7, "mean_absolute_difference_in_changes_between_members_as_percent_of_their_mean_size": 4.3}, "r2SCAN+rVV10 against PBEsol": {"on_each_member's_sign": {"agree": 2, "disagree": 0}, "on_each_pair's_order": {"agree": 1, "disagree": 0}, "mean_difference": -0.075, "mean_absolute_difference_as_percent_of_the_mean_size": 6.6, "mean_absolute_difference_in_changes_between_members_as_percent_of_their_mean_size": 10.9}}}, {"quantity": "the change in the peak of the rigid traction, in per cent", "methods_and_checks": [{"for": ["Co"], "about": "The work of separation is the energy to part the crystal at a cut, per unit area, and so is the sum of the two new faces' energies. The rigid one moves the two sides apart with no atom relaxed, and the traction is its slope with the opening. The relaxed work's change for each guest is the guest's energy on the new face less that in the crystal, which is the segregation energy in Rice and Wang's theory of embrittlement. A negative one weakens the crystal. The number of guests is fixed, as in a fast fracture, and every cell is neutral. PBEsol relaxed a member in VASP 6.6.1 (a patched build), and any other functional is a single point on its structures, strained to its own lattice but for HSE06 and r²SCAN+rVV10. On the cases calculated so far, the main method missed its check against published measurements, most of them taken from abstracts or at second hand: against solutes' measured enthalpies of segregation to elements' surfaces, the sign was right in 63 of 69. The size was off by 85% (0.33 eV) at the median of 30, and typically 1.7 times the measured one, and the order was right in 87% of the pairs whose measurements differ by over 30%."}, {"for": ["Ru"], "about": "The work of separation is the energy to part the crystal at a cut, per unit area, and so is the sum of the two new faces' energies. The rigid one moves the two sides apart with no atom relaxed, and the traction is its slope with the opening. The relaxed work's change for each guest is the guest's energy on the new face less that in the crystal, which is the segregation energy in Rice and Wang's theory of embrittlement. A negative one weakens the crystal. The number of guests is fixed, as in a fast fracture, and every cell is neutral. r²SCAN relaxed a member in VASP 6.6.1 (a patched build), and any other functional is a single point on its structures, strained to its own lattice but for HSE06 and r²SCAN+rVV10. On the cases calculated so far, the main method missed its check against published measurements, most of them taken from abstracts or at second hand: against solutes' measured enthalpies of segregation to elements' surfaces, the sign was right in 63 of 69. The size was off by 85% (0.33 eV) at the median of 30, and typically 1.7 times the measured one, and the order was right in 87% of the pairs whose measurements differ by over 30%."}], "members": [{"member": "Co", "PBEsol": -10.3, "r2SCAN": -10.7, "RPBE": -10.0, "r2SCAN+rVV10": -10.8}, {"member": "Ru", "r2SCAN": -14.1, "PBEsol": -14.3, "RPBE": -15.1, "r2SCAN+rVV10": -13.9}], "agreement": {"margin": 1.0, "all methods": {"on_each_member's_sign": {"agree": 2, "disagree": 0}, "on_each_pair's_order": {"agree": 1, "disagree": 0}}, "r2SCAN against PBEsol": {"on_each_member's_sign": {"agree": 2, "disagree": 0}, "on_each_pair's_order": {"agree": 1, "disagree": 0}, "mean_difference": -0.1, "mean_absolute_difference_as_percent_of_the_mean_size": 2.4, "mean_absolute_difference_in_changes_between_members_as_percent_of_their_mean_size": 15.0}, "RPBE against PBEsol": {"on_each_member's_sign": {"agree": 2, "disagree": 0}, "on_each_pair's_order": {"agree": 1, "disagree": 0}, "mean_difference": -0.25, "mean_absolute_difference_as_percent_of_the_mean_size": 4.5, "mean_absolute_difference_in_changes_between_members_as_percent_of_their_mean_size": 27.5}, "r2SCAN+rVV10 against PBEsol": {"on_each_member's_sign": {"agree": 2, "disagree": 0}, "on_each_pair's_order": {"agree": 1, "disagree": 0}, "mean_difference": -0.05, "mean_absolute_difference_as_percent_of_the_mean_size": 3.7, "mean_absolute_difference_in_changes_between_members_as_percent_of_their_mean_size": 22.5}}}]}